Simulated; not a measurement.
{"formula": "Ca2Bi2O7", "space_group": "Imma", "property": "surface energy and band edges", "of": {"face": "(0 1 1)", "terminations": ["half a plane of O, with 2 O at 0.23 Å beneath it as cut", "half a plane of O, with 3 O at 1.41 Å beneath it as cut"]}, "method": {"name": "r²SCAN on a slab", "program": "dft"}, "notes": ["The cut leaves half of one plane on each side, and a face that ends in a whole plane can have very different values.", "The cut breaks 8.0 Bi–O (2.07 to 2.08 Å) and 8.0 Ca–O (2.27 to 2.88 Å) bonds per nm², for the two new faces together.", "The slab's two sides differ, so its energy and stress are their means, and any pair of numbers is in the order of the terminations.", "The slab is bare and stoichiometric. A learned potential (PET-OMat) chose its cut.", "The values leave out spin–orbit coupling."], "caution": "Some of these results are doubtful; see the notes after them.", "values": {"mean_surface_energy_J_per_m2": null, "ionisation_energy_eV": null, "electron_affinity_eV": null}, "structure": {"cell": {"a": 7.655, "b": 10.629, "c": 7.642}, "sites": [["Ca", "4a", 0, 0, 0], ["Ca", "4c", 0.25, 0.25, 0.25], ["Bi", "4b", 0, 0, 0.5], ["Bi", "4d", 0.25, 0.25, 0.75], ["O", "4e", 0, 0.25, 0.8531], ["O", "8h", 0, 0.0971, 0.2641], ["O", "16j", 0.2177, 0.1182, 0.5525]], "relaxed_in": "r²SCAN", "starting_structure": "a guess, made by putting other elements into another crystal's structure, and relaxing or resizing it with learned potentials", "slab": {"atoms": 132, "thickness_A": 18.6, "surface_cell": {"a": 7.58, "b": 13.22, "gamma": 90.6}}}, "ground_state": {"method": "r²SCAN", "program": "dft", "energy_above_hull_meV_per_atom": 0, "magnetic_order": "none"}, "notes_on_the_results": {"notes": ["As cut, the slab has an electric field inside, from a polar cut or from charge that passes between its sides, and it wasn't relaxed. Another termination of this face needn't have one. Such a field tilts a slab's levels, and makes its energy depend on its thickness. So its figures are unreliable, and none is given as a value.", "The remaining notes are on the crystal's structure and ground state.", "At its size, the gap in r²SCAN is typically 20 to 40% too narrow, by our tests, and can be under half the real one."], "on_the_method": {"known_error": "None applies, since it gives no value."}}, "run_times": {"this_property": ["The learned potential PET-OMat, first guess at the structure, which DFT may not use (22 atoms): 13 s on 4 vCPUs (AMD EPYC).", "The learned potential PET-OMat, screening and relaxations of candidate slabs, 4 runs (at most 128 atoms): from 1.7 min (1 face) to 13 min (12 faces) on 16 vCPUs, summing to 27 min.", "r²SCAN single point, 28 runs: from 15 s (44 atoms, 24 k-points) to 19 min (132 atoms, 40 k-points, cell with vacuum) on 16 vCPUs (AMD EPYC), summing to 1.8 h.", "r²SCAN single point, 4 runs: from 19 s (22 atoms, 42 k-points) to 77 s (44 atoms, 9 k-points, cell with vacuum) on 4 vCPUs (AMD EPYC), summing to 2.3 min.", "r²SCAN relaxation in a fixed cell, 6 runs (cell with vacuum): from 48 s (44 atoms, 9 k-points, 6 steps) to 9.1 min (110 atoms, 20 k-points, 9 steps) on 16 vCPUs (AMD EPYC), summing to 21 min.", "r²SCAN single point with band energies, 2 runs (bands at 17 k-points, cell with vacuum): 6.8 min (132 atoms, 12 k-points) and 10 min (110 atoms, 40 k-points) on 16 vCPUs (AMD EPYC).", "r²SCAN single point with band energies, 2 runs (22 atoms, bands at 1 k-point): 16 s (3×3×3 k-mesh) and 20 s (48 k-points) on 4 vCPUs (AMD EPYC).", "HSE06 single point with band energies (22 atoms, 48 k-points, bands at 1 k-point): 38 s on 16 vCPUs (AMD EPYC).", "HSE06 single point (88 atoms, 6 k-points, cell with vacuum): 57 min on 32 vCPUs (AMD EPYC).", "HSE06 single point (66 atoms, 6 k-points, cell with vacuum): 50 min on 16 vCPUs (AMD EPYC).", "Together these used 91 vCPU-hours.", "These runs were for 8 cuts of its faces together."]}}